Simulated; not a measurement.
{"material": "P6₃/mmc MnTe(11-20) on P-4m2 HgCdTe₂(100) [zincblende (110)]", "family": "junctions of semiconductors and insulators", "design": {"substrate": "HgCdTe2", "film": "MnTe", "fit": 1}, "method": "One abrupt interface between two stoichiometric slabs in vacuum, at 0 K, with the film strained to the substrate. Indices are on the axes of each space group's standard setting. Each crystal was relaxed beforehand in r²SCAN+rVV10 in VASP. The learned potential PET-MAD ranked its faces and endings, and with D3 chose the arrangement, and but for magnetic metals and some other magnets set the film's thinning and inner displacements and each slab's far face, which DFT holds as they are. r²SCAN+rVV10 in our DFT code (PAW, 480 eV, dipole correction) relaxed up to 6 Å on each side of the interface, and the same atoms of each slab alone, for up to three pairs of endings. The values are those of the pair with the highest work of separation less the cost of its two cuts, which is the potential's less what the bare slabs gain in DFT. Band edges are those of the unstrained bulk crystals in HSE06, plus any spin–orbit shift from r²SCAN in VASP, lined up by the atoms' potentials in each slab's middle, and followed to the interface along any field there.", "check_against_measurements": {"summary": "The valence offsets were compared with published measurements on 103 pairs, whatever face was measured, and the conduction offsets on 40, many of them derived from measured gaps. They were 0.91 and 0.93 eV off (root mean square). Half of the valence offsets were within 0.38 eV, but 19 missed by over 1 eV, and the worst by 3.9 eV. Sorted afterwards, those with a face that is said to be made neutral by a partly filled plane, or with a warning of a field, did no better than predicting no change, and those with a gap of over 6 eV were about 1.2 eV off. The work and the dipole are unchecked. About a fifth of the library was added after this comparison: most of its magnets, ordered alloys and semimetals, every crystal of over 24 atoms, and those with Pr, Nd or a noble gas.", "properties": {"valence offset": {"bar": "missed, with a mean error in a change of 0.92 eV, against a bar of 0.35 and 1.76 for predicting no change", "least_change_taken_as_resolved": "0.95 eV"}, "conduction offset": {"bar": "missed, with a mean error in a change of 0.70 eV, against a bar of 0.35 and 1.42 for predicting no change", "least_change_taken_as_resolved": "0.95 eV"}}}, "warnings": ["Spin–orbit coupling may close or invert HgCdTe₂'s gap, which these edges don't allow for, so they may be out by a few tenths of an eV.", "HSE06 can miss a magnet's gap by over 1 eV. It makes those of iron(III)'s and chromium(III)'s oxides too wide, and those of manganese(II)'s compounds too narrow.", "Under this face, HgCdTe₂'s ordered cell has planes with unlike shares of Hg and Cd, where a random alloy's are alike. So its bare levels and the values belong to this ordering and ending, and needn't be the alloy's.", "HgCdTe₂ is a small ordered cell, which stands for a crystal whose mixed atoms are usually disordered. Its gap and band edges may differ from a random one's by a few tenths of an eV.", "Nothing tests how far the two crystals would react in time, or whether this interface could be grown. Other faces, endings or oxygen contents can give very different values."], "caution": "Some of these results are doubtful; see the notes after them.", "substrate": {"formula": "HgCdTe2", "space_group": "P-4m2", "lattice_lengths_A": [4.609, 4.609, 6.555], "face": "(100)", "cells_in_the_ending": 1, "outer_planes_before_relaxing": "CdTe, HgTe at 2.3 Å", "on_the_relaxed_bare_face": "each element's outermost atom lies at a depth of 0.0 Å for Te, 0.8 Å for Cd and 2.4 Å for Hg", "hse06_gap_eV": 0.43, "r2scan_rvv10_gap_without_spin_orbit_coupling_eV": 0.29, "spin_orbit_coupling_included": true, "bare_ionisation_energy_eV": 5.1, "bare_electron_affinity_eV": 4.67}, "film": {"formula": "MnTe", "space_group": "P6_3/mmc", "lattice_lengths_A": [4.113, 4.113, 6.571], "face": "(11-20)", "cells_in_the_ending": 1, "outer_planes_before_relaxing": "Mn₂Te₂, Mn₂Te₂ at 2.1 Å", "on_the_relaxed_bare_face": "each element's outermost atom lies at a depth of 0.0 Å for Te and 1.1 Å for Mn", "space_group_note": "The group is that without the spins. The cell was relaxed in a magnetic order of lower symmetry.", "note": "The lattice lengths are the unstrained crystal's, and the bare levels the strained film's.", "hse06_gap_eV": 1.07, "r2scan_rvv10_gap_without_spin_orbit_coupling_eV": 0.75, "spin_orbit_coupling_included": true, "bare_ionisation_energy_eV": 5.17, "bare_electron_affinity_eV": 4.11}, "fit": "2 cells of MnTe(11-20) on 3 of HgCdTe₂(100), with [0001] along [001], in 90.6 Å² and 148 atoms; the film is strained by −0.2% and −2.9% in the plane and +1.5% along its normal", "values": {"valence_offset_eV": 0.2, "conduction_offset_eV": 0.84, "work_of_separation_J_per_m2": 0.26, "shortest_distance_across_A": 2.9, "interface_dipole_eV": 0.27, "alignment": "staggered (type II), with the lower conduction edge in HgCdTe₂ and the higher valence edge in MnTe"}, "standard_errors": {"valence_offset_eV": 0.2, "conduction_offset_eV": 0.2, "interface_dipole_eV": 0.2}, "definitions": {"valence_offset_eV": "The film's valence edge less the substrate's.", "conduction_offset_eV": "The film's conduction edge less the substrate's.", "work_of_separation_J_per_m2": "The energy to part the interface into two relaxed slabs, with the film still strained.", "shortest_distance_across_A": "The shortest distance between an atom of the substrate and one of the film.", "interface_dipole_eV": "How far joining raises the film's levels against the substrate's, from where a common vacuum level puts them.", "standard_errors": "Rough allowances for tied endings, a field in a slab, charge in r²SCAN's bands or a semimetal's gap on the k-mesh. They aren't statistical, and leave out the method's own error."}, "search": ["the learned potential PET-MAD, with D3's dispersion, relaxed 32 placings of 2 pairs of endings, and has a work of separation of 0.21 J/m² for this one", "HgCdTe₂ ends, before relaxing and in one cell of its face, in CdTe, HgTe at 2.3 Å", "MnTe ends, before relaxing and in one cell of its face, in Mn₂Te₂, Mn₂Te₂ at 2.1 Å", "HgCdTe₂'s indices are on its ordered cell's axes, and its (100) is the (110) face of its parent zincblende", "the potential has no spin, and was given Mg in place of Mn"], "other_endings": ["in the same DFT with HgCdTe₂ ending in HgTe, CdTe at 2.3 Å, which ranks 0.03 J/m² behind: valence offset +0.53 eV, conduction offset +1.17 eV, dipole +0.50 eV and work of separation 0.23 J/m², with a bare ionisation energy of 5.21 eV for HgCdTe₂ and Te–Hg nearest across (its joined cell's furthest atom, of Hg, moved 0.95 Å; less sure, for charge in r²SCAN's own bands and a rearranged bare slab)"], "bonding": "shortest distance across 2.90 Å (Mn–Te, the film's atom first); contacts within 1.17 times their covalent radii and 0.7 Å of both atoms' shortest: Mn–Te 2.2 per nm² at 2.90–3.01 Å, Te–Cd 2.2 per nm² at 3.02–3.08 Å", "magnetism": ["bulk MnTe is antiferromagnetic, with 4.3 µB on Mn, which came lowest from 6 collinear starts in VASP's r²SCAN before it was relaxed, by 33 meV for each magnetic atom; longer and non-collinear orders weren't tried, and the real crystal's may differ", "in our DFT code's spheres, which differ from VASP's, its magnetic atoms nearest the interface have 4.2 to 4.4 µB on Mn, against 4.3 µB on Mn at the bare face; inside the slab they have 4.3 to 4.4 µB on Mn", "MnTe's cells are counted as magnetic ones, and its slab's moments needn't cancel", "MnTe's spin–orbit shifts are for one arbitrary direction of its spins", "with spins started as in the bulk, the joined cell has 0.0 µB, and its parts 0.0"], "moments_of_the_structures_atoms_bohr_magnetons": [0.0, -0.0, -0.0, -0.0, 0.0, -0.0, -0.0, 0.0, 0.0, -0.0, -0.0, 0.0, 0.0, -0.0, -0.0, -0.0, 0.0, -0.0, -0.0, -0.0, -0.0, -0.0, -0.0, -0.0, -0.0, -0.0, -0.0, -0.0, -0.0, -0.0, -0.0, -0.0, -0.0, -0.0, -0.0, -0.0, -0.0, -0.0, -0.0, -0.0, -0.0, -0.0, 0.0, -0.0, -0.0, -0.0, 0.0, -0.0, -0.0, -0.0, 0.0, -0.0, -0.0, -0.0, 0.0, -0.0, -0.0, -0.0, -0.0, -0.0, 4.35, -4.35, -0.0, 0.0, 4.39, -4.39, -0.0, 0.0, 4.34, -4.34, -0.0, 0.0, 4.35, -4.35, -0.0, 0.0, 4.32, -4.32, 0.0, 0.0, 4.32, -4.32, 0.0, 0.0, 4.32, -4.32, 0.0, 0.0, 4.33, -4.32, 0.0, 0.0, 4.3, -4.29, -0.0, -0.0, 4.33, -4.3, 0.01, 0.01, 4.18, -4.37, -0.01, -0.01, 4.35, -4.35, -0.0, 0.0, 4.39, -4.39, -0.0, 0.0, 4.34, -4.34, -0.0, 0.0, 4.35, -4.35, 0.0, 0.0, 4.32, -4.32, -0.0, 0.0, 4.32, -4.32, 0.0, -0.0, 4.32, -4.32, -0.0, 0.0, 4.3, -4.34, 0.0, 0.0, 4.32, -4.31, -0.01, -0.0, 4.45, -4.24, 0.02, 0.01, 4.2, -4.41, -0.01, 0.0], "structure": {"cell_A": [[0.0, 6.555, 0.0], [-13.827, 0.0, 0.0], [0.0, 0.0, 60.48]], "symbols": "Hg Te Cd Te Hg Te Cd Te Hg Te Cd Te Hg Te Cd Te Hg Te Cd Te Hg Te Cd Te Hg Te Cd Te Hg Te Cd Te Hg Te Cd Te Hg Te Cd Te Hg Te Cd Te Hg Te Cd Te Hg Te Cd Te Hg Te Cd Te Hg Te Cd Te Mn Mn Te Te Mn Mn Te Te Mn Mn Te Te Mn Mn Te Te Mn Mn Te Te Mn Mn Te Te Mn Mn Te Te Mn Mn Te Te Mn Mn Te Te Mn Mn Te Te Mn Mn Te Te Mn Mn Te Te Mn Mn Te Te Mn Mn Te Te Mn Mn Te Te Mn Mn Te Te Mn Mn Te Te Mn Mn Te Te Mn Mn Te Te Mn Mn Te Te Mn Mn Te Te Mn Mn Te Te", "substrate_atoms": 60, "positions_from_the_learned_potential_A": [[-9.22, 6.11, 8.2], [-6.92, 4.78, 7.4], [-6.91, 3.36, 9.84], [-9.22, 1.7, 9.95], [-9.22, 0.0, 12.23], [-6.91, 4.91, 12.23], [-6.91, 3.28, 14.53], [-9.22, 1.65, 14.53], [-9.22, 0.0, 16.84], [-6.91, 4.91, 16.84], [-6.91, 3.28, 19.14], [-9.22, 1.65, 19.14], [-9.22, 0.0, 21.44], [-6.91, 4.91, 21.44], [-6.91, 3.28, 23.75], [-9.22, 1.65, 23.75], [-9.52, 0.07, 26.02], [-6.99, 5.13, 25.89], [-7.08, 3.05, 27.66], [-9.21, 1.46, 28.35], [-4.61, 6.11, 8.2], [-2.31, 4.78, 7.4], [-2.3, 3.36, 9.84], [-4.61, 1.7, 9.95], [-4.61, 0.0, 12.23], [-2.3, 4.91, 12.23], [-2.3, 3.28, 14.53], [-4.61, 1.65, 14.53], [-4.61, 0.0, 16.84], [-2.3, 4.91, 16.84], [-2.3, 3.28, 19.14], [-4.61, 1.65, 19.14], [-4.61, 0.0, 21.44], [-2.3, 4.91, 21.44], [-2.3, 3.28, 23.75], [-4.61, 1.65, 23.75], [-4.57, 0.06, 26.18], [-2.35, 4.83, 26.22], [-2.19, 2.94, 28.42], [-4.77, 1.75, 28.54], [-0.0, 6.11, 8.2], [-11.52, 4.78, 7.4], [-11.52, 3.36, 9.84], [-13.82, 1.7, 9.95], [0.0, 0.0, 12.23], [-11.52, 4.91, 12.23], [-11.52, 3.28, 14.53], [0.0, 1.65, 14.53], [0.0, 0.0, 16.84], [-11.52, 4.91, 16.84], [-11.52, 3.28, 19.14], [0.0, 1.65, 19.14], [0.0, 0.0, 21.44], [-11.52, 4.91, 21.44], [-11.52, 3.28, 23.75], [0.0, 1.65, 23.75], [-0.07, 6.5, 26.01], [-11.62, 4.83, 26.03], [-11.28, 3.33, 28.36], [-13.55, 1.55, 28.35], [-5.87, 4.26, 52.31], [-5.87, 0.98, 52.3], [-1.08, 2.62, 53.08], [-3.75, 5.9, 53.08], [-2.42, 4.27, 50.89], [-2.41, 0.99, 50.89], [-4.64, 2.62, 50.42], [-0.19, 5.9, 50.42], [-5.87, 4.26, 48.27], [-5.87, 0.98, 48.27], [-1.28, 2.62, 48.45], [-3.55, 5.9, 48.45], [-2.42, 4.26, 46.21], [-2.41, 0.98, 46.21], [-4.74, 2.62, 46.21], [-0.09, 5.9, 46.21], [-5.87, 4.26, 44.12], [-5.87, 0.98, 44.12], [-1.28, 2.62, 44.12], [-3.55, 5.9, 44.12], [-2.42, 4.26, 42.04], [-2.41, 0.98, 42.04], [-4.74, 2.62, 42.03], [-0.09, 5.9, 42.04], [-5.87, 4.26, 39.95], [-5.87, 0.98, 39.95], [-1.28, 2.62, 39.95], [-3.55, 5.9, 39.95], [-2.42, 4.26, 37.86], [-2.41, 0.98, 37.86], [-4.74, 2.62, 37.86], [-0.09, 5.9, 37.86], [-5.9, 4.28, 35.76], [-5.94, 0.98, 35.79], [-1.24, 2.61, 35.67], [-3.57, 5.9, 35.69], [-2.44, 4.28, 33.52], [-2.45, 0.93, 33.45], [-4.72, 2.56, 33.69], [-0.1, 5.96, 33.59], [-5.67, 4.38, 31.87], [-5.65, 1.11, 31.36], [-1.42, 2.68, 31.35], [-3.5, 5.85, 31.21], [-12.78, 4.26, 52.31], [-12.79, 0.98, 52.3], [-7.99, 2.62, 53.08], [-10.66, 5.9, 53.08], [-9.33, 4.27, 50.89], [-9.32, 0.99, 50.89], [-11.55, 2.62, 50.42], [-7.1, 5.9, 50.42], [-12.79, 4.26, 48.27], [-12.78, 0.98, 48.27], [-8.19, 2.62, 48.45], [-10.47, 5.9, 48.45], [-9.33, 4.26, 46.21], [-9.33, 0.98, 46.21], [-11.65, 2.62, 46.21], [-7.0, 5.9, 46.21], [-12.79, 4.26, 44.12], [-12.78, 0.98, 44.12], [-8.19, 2.62, 44.12], [-10.46, 5.9, 44.12], [-9.33, 4.26, 42.04], [-9.33, 0.98, 42.04], [-11.65, 2.62, 42.03], [-7.0, 5.9, 42.04], [-12.79, 4.26, 39.95], [-12.78, 0.98, 39.95], [-8.19, 2.62, 39.95], [-10.46, 5.9, 39.95], [-9.33, 4.26, 37.86], [-9.33, 0.98, 37.86], [-11.65, 2.62, 37.86], [-7.0, 5.9, 37.86], [-12.75, 4.26, 35.73], [-12.7, 0.97, 35.73], [-8.19, 2.68, 35.76], [-10.44, 5.83, 35.58], [-9.65, 4.63, 32.9], [-8.87, 1.56, 33.35], [-11.51, 2.37, 33.36], [-7.16, 6.01, 33.5], [-12.98, 4.1, 31.8], [-13.03, 0.83, 31.13], [-7.87, 2.95, 31.13], [-11.03, 5.44, 30.49]], "relaxed_positions_A": [[-9.22, 6.11, 8.2], [-6.92, 4.78, 7.4], [-6.91, 3.36, 9.84], [-9.22, 1.7, 9.95], [-9.22, 0.0, 12.23], [-6.91, 4.91, 12.23], [-6.91, 3.28, 14.53], [-9.22, 1.65, 14.53], [-9.22, 0.0, 16.84], [-6.91, 4.91, 16.84], [-6.91, 3.28, 19.14], [-9.22, 1.65, 19.14], [-9.22, 0.0, 21.44], [-6.91, 4.91, 21.44], [-6.91, 3.28, 23.75], [-9.22, 1.65, 23.75], [-9.53, 0.09, 26.05], [-7.0, 5.12, 25.91], [-7.06, 3.04, 27.67], [-9.2, 1.47, 28.39], [-4.61, 6.11, 8.2], [-2.31, 4.78, 7.4], [-2.3, 3.36, 9.84], [-4.61, 1.7, 9.95], [-4.61, 0.0, 12.23], [-2.3, 4.91, 12.23], [-2.3, 3.28, 14.53], [-4.61, 1.65, 14.53], [-4.61, 0.0, 16.84], [-2.3, 4.91, 16.84], [-2.3, 3.28, 19.14], [-4.61, 1.65, 19.14], [-4.61, 0.0, 21.44], [-2.3, 4.91, 21.44], [-2.3, 3.28, 23.75], [-4.61, 1.65, 23.75], [-4.57, 0.06, 26.2], [-2.34, 4.83, 26.24], [-2.19, 2.92, 28.43], [-4.77, 1.74, 28.6], [-0.0, 6.11, 8.2], [-11.52, 4.78, 7.4], [-11.52, 3.36, 9.84], [-13.82, 1.7, 9.95], [0.0, 0.0, 12.23], [-11.52, 4.91, 12.23], [-11.52, 3.28, 14.53], [0.0, 1.65, 14.53], [0.0, 0.0, 16.84], [-11.52, 4.91, 16.84], [-11.52, 3.28, 19.14], [0.0, 1.65, 19.14], [0.0, 0.0, 21.44], [-11.52, 4.91, 21.44], [-11.52, 3.28, 23.75], [0.0, 1.65, 23.75], [-0.06, 6.51, 26.03], [-11.61, 4.82, 26.05], [-11.3, 3.33, 28.41], [-13.56, 1.51, 28.41], [-5.87, 4.26, 52.15], [-5.88, 0.98, 52.14], [-1.08, 2.62, 52.92], [-3.75, 5.9, 52.92], [-2.42, 4.26, 50.73], [-2.41, 0.98, 50.73], [-4.64, 2.62, 50.26], [-0.19, 5.89, 50.26], [-5.87, 4.26, 48.11], [-5.87, 0.98, 48.11], [-1.28, 2.61, 48.29], [-3.56, 5.89, 48.29], [-2.42, 4.25, 46.05], [-2.42, 0.98, 46.05], [-4.74, 2.62, 46.05], [-0.09, 5.89, 46.05], [-5.88, 4.25, 43.96], [-5.87, 0.98, 43.96], [-1.28, 2.62, 43.96], [-3.55, 5.89, 43.96], [-2.42, 4.25, 41.88], [-2.42, 0.98, 41.88], [-4.74, 2.62, 41.87], [-0.09, 5.89, 41.88], [-5.88, 4.25, 39.79], [-5.87, 0.98, 39.79], [-1.28, 2.62, 39.79], [-3.55, 5.89, 39.79], [-2.42, 4.25, 37.7], [-2.42, 0.98, 37.7], [-4.74, 2.62, 37.7], [-0.09, 5.89, 37.7], [-5.9, 4.28, 35.68], [-5.92, 0.98, 35.68], [-1.23, 2.61, 35.59], [-3.58, 5.9, 35.61], [-2.44, 4.3, 33.5], [-2.45, 0.94, 33.41], [-4.7, 2.58, 33.65], [-0.11, 5.95, 33.55], [-5.69, 4.41, 31.89], [-5.64, 1.12, 31.41], [-1.4, 2.69, 31.4], [-3.54, 5.85, 31.27], [-12.79, 4.26, 52.15], [-12.79, 0.98, 52.14], [-7.99, 2.62, 52.92], [-10.67, 5.9, 52.92], [-9.33, 4.26, 50.73], [-9.33, 0.98, 50.73], [-11.55, 2.62, 50.26], [-7.11, 5.89, 50.26], [-12.79, 4.26, 48.11], [-12.79, 0.98, 48.11], [-8.19, 2.61, 48.29], [-10.47, 5.89, 48.29], [-9.33, 4.25, 46.05], [-9.33, 0.98, 46.05], [-11.65, 2.62, 46.05], [-7.01, 5.89, 46.05], [-12.79, 4.25, 43.96], [-12.79, 0.98, 43.96], [-8.2, 2.62, 43.96], [-10.46, 5.89, 43.96], [-9.33, 4.25, 41.88], [-9.33, 0.98, 41.88], [-11.65, 2.62, 41.87], [-7.01, 5.89, 41.88], [-12.79, 4.25, 39.79], [-12.79, 0.98, 39.79], [-8.2, 2.62, 39.79], [-10.46, 5.89, 39.79], [-9.33, 4.25, 37.7], [-9.33, 0.98, 37.7], [-11.65, 2.62, 37.7], [-7.01, 5.89, 37.7], [-12.76, 4.25, 35.67], [-12.7, 0.96, 35.63], [-8.18, 2.67, 35.67], [-10.46, 5.81, 35.51], [-9.62, 4.59, 32.9], [-8.9, 1.57, 33.31], [-11.51, 2.37, 33.32], [-7.17, 6.04, 33.47], [-12.98, 4.09, 31.81], [-13.02, 0.83, 31.18], [-7.84, 2.97, 31.2], [-11.05, 5.44, 30.55]], "largest_force_eV_per_A": 0.063}, "notes_on_the_results": {"warnings": ["In r²SCAN's narrower gaps the two crystals' bands overlap, so charge that passes between them may make the offsets too small.", "Alone, the slab of MnTe has rearranged, moving an atom of Mn by 1.3 Å. Its bare levels are that slab's, and the work is measured against it."]}, "run_times": ["structure search with the learned potential PET-MAD and D3 (148 atoms): 224 s on 16 vCPUs (AMD EPYC).", "r²SCAN+rVV10 potentials and edges of a bulk crystal in our DFT code, 2 runs (4 atoms): 4 to 6 s each on 16 vCPUs (AMD EPYC).", "HSE06 band edges of a bulk crystal in our DFT code, 2 runs (4 atoms): 8 to 14 s each on 16 vCPUs (AMD EPYC).", "r²SCAN+rVV10 relaxation of a slab in our DFT code, 2 runs (148 atoms): 1,219 to 1,453 s each on 60 vCPUs (Intel Xeon).", "r²SCAN+rVV10 single point of a slab in our DFT code, 2 runs (148 atoms): 360 to 509 s each on 60 vCPUs (Intel Xeon).", "r²SCAN+rVV10 relaxation of a slab in our DFT code, 3 runs (60 to 88 atoms): 169 to 744 s each on 16 vCPUs (AMD EPYC).", "r²SCAN+rVV10 single point of a slab in our DFT code, 3 runs (60 to 88 atoms): 75 to 217 s each on 16 vCPUs (AMD EPYC)."]}